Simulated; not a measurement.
{"material": "amorphous Mg₆₄Si₃₆ oxynitride with 8% N", "family": "silicate, aluminate and oxynitride glasses", "design": {"Al": 0, "Mg": 64, "Sr": 0, "La": 0, "Y": 0, "Sc": 0, "Ta": 0, "Ti": 0, "nitrogen": 8}, "nominal_atomic_percent": {"Mg": 27.73, "Si": 15.6, "O": 52.13, "N": 4.53}, "method": "One small cell of this glass, which a learned potential quenched from the melt. r²SCAN in the DFT code relaxed the atoms without spin, in a cell whose volume the potential had set, and HSE06 was run on the result. A gap lies between a cell's highest filled and lowest empty levels at Γ, so tail and defect states count. The formation energy is from the elements' crystals and O₂ and N₂ molecules, with no correction. The quench is many orders of magnitude faster than any real melt's, and the glass has no hydrogen or pores, so a deposited film may be denser or lighter. This composition may crystallise, unmix or lose nitrogen when it is really melted.", "check_against_measurements": "None of these values has been checked against measurements.", "atoms_in_the_cell": {"Mg": 23, "N": 4, "O": 43, "Si": 13}, "shows_crystalline_order": false, "formation_energy_ev_per_atom": -2.752, "r2scan_gap_ev": 3.155, "hse06_gap_ev": 4.082, "relaxation": {"converged": true, "steps": 6, "energy_change_ev": -0.072, "largest_force_left_ev_per_angstrom": 0.03}, "structure_from_the_learned_potential": {"cubic_cell_side_angstrom": 9.957, "positions_angstrom": {"Mg": [[6.688, 9.47, 7.579], [4.036, 1.876, 9.572], [7.061, 8.033, 5.165], [6.95, 0.35, 3.223], [8.977, 7.465, 7.906], [2.113, 9.367, 7.044], [8.208, 2.623, 6.638], [1.487, 0.095, 3.654], [1.227, 9.866, 0.058], [6.119, 4.468, 8.176], [6.216, 6.312, 2.961], [3.16, 4.392, 8.046], [4.59, 9.236, 2.182], [9.178, 4.161, 9.597], [2.004, 3.846, 1.341], [4.27, 9.126, 4.85], [1.197, 3.336, 5.124], [8.408, 3.736, 2.958], [1.281, 6.856, 5.249], [8.787, 7.566, 3.059], [6.995, 1.238, 0.164], [5.398, 4.655, 5.541], [3.932, 6.265, 0.428]], "N": [[7.234, 4.526, 6.464], [3.415, 3.45, 2.79], [2.751, 5.927, 2.076], [5.097, 7.929, 0.559]], "O": [[2.42, 5.919, 9.136], [8.441, 9.236, 4.118], [9.262, 4.143, 4.681], [9.31, 1.373, 5.633], [3.319, 0.051, 0.282], [0.834, 9.154, 5.411], [4.681, 2.874, 7.811], [0.919, 8.119, 8.319], [2.176, 5.094, 4.67], [3.092, 7.724, 5.904], [8.967, 1.147, 0.13], [9.515, 6.302, 6.275], [6.732, 4.471, 2.19], [9.668, 2.998, 8.128], [5.045, 4.784, 9.931], [6.797, 9.671, 1.385], [8.224, 1.815, 2.622], [4.66, 2.775, 5.2], [1.464, 0.864, 8.227], [7.298, 3.703, 9.639], [9.716, 6.045, 9.393], [4.623, 0.858, 3.451], [6.514, 1.356, 6.614], [4.725, 5.59, 4.012], [1.959, 3.288, 6.931], [5.783, 8.483, 3.721], [5.498, 2.341, 0.88], [8.325, 8.924, 6.598], [3.754, 8.211, 8.25], [5.478, 0.273, 8.943], [4.511, 5.697, 7.176], [1.378, 7.815, 0.81], [0.666, 7.247, 3.327], [2.233, 3.014, 9.463], [5.668, 8.029, 6.525], [2.258, 1.714, 4.397], [7.739, 6.323, 4.369], [0.766, 0.718, 1.939], [7.531, 7.169, 1.662], [2.809, 8.64, 2.971], [3.975, 0.492, 6.4], [7.475, 8.253, 9.086], [9.935, 3.35, 1.475]], "Si": [[3.284, 5.026, 3.452], [9.251, 9.743, 5.502], [4.936, 1.795, 6.563], [3.731, 2.188, 3.857], [6.819, 8.199, 0.627], [4.422, 9.087, 9.468], [9.476, 1.7, 1.555], [1.253, 2.47, 8.153], [4.273, 7.305, 6.952], [8.435, 5.298, 5.551], [1.144, 6.883, 9.368], [6.094, 3.847, 0.832], [1.938, 7.378, 2.337]]}}, "structure_relaxed_by_dft": {"cubic_cell_side_angstrom": 9.957, "positions_angstrom": {"Mg": [[6.692, 9.464, 7.584], [4.031, 1.874, 9.573], [7.054, 8.017, 5.154], [6.993, 0.297, 3.193], [8.976, 7.463, 7.905], [2.128, 9.409, 7.024], [8.22, 2.61, 6.676], [1.494, 0.115, 3.64], [1.187, 9.849, 0.014], [6.122, 4.474, 8.184], [6.221, 6.319, 2.951], [3.162, 4.407, 8.048], [4.559, 9.246, 2.201], [9.177, 4.18, 9.593], [1.991, 3.802, 1.375], [4.323, 9.147, 4.888], [1.228, 3.386, 5.135], [8.408, 3.703, 2.955], [1.279, 6.86, 5.254], [8.792, 7.537, 3.04], [6.993, 1.228, 0.185], [5.395, 4.666, 5.536], [3.92, 6.253, 0.431]], "N": [[7.245, 4.524, 6.46], [3.431, 3.458, 2.812], [2.748, 5.917, 2.075], [5.079, 7.92, 0.588]], "O": [[2.428, 5.957, 9.114], [8.46, 9.206, 4.107], [9.283, 4.149, 4.664], [9.271, 1.357, 5.632], [3.311, 0.047, 0.292], [0.828, 9.161, 5.411], [4.676, 2.88, 7.831], [0.901, 8.163, 8.347], [2.195, 5.117, 4.677], [3.081, 7.747, 5.909], [8.972, 1.085, 0.107], [9.524, 6.296, 6.274], [6.728, 4.45, 2.189], [9.68, 2.992, 8.147], [5.06, 4.791, 9.936], [6.808, 9.651, 1.364], [8.22, 1.787, 2.583], [4.65, 2.787, 5.222], [1.495, 0.892, 8.225], [7.302, 3.686, 9.634], [9.728, 6.057, 9.363], [4.593, 0.855, 3.473], [6.513, 1.363, 6.648], [4.734, 5.619, 4.008], [1.964, 3.305, 6.942], [5.795, 8.488, 3.71], [5.5, 2.335, 0.864], [8.317, 8.906, 6.587], [3.742, 8.234, 8.253], [5.48, 0.253, 8.953], [4.511, 5.72, 7.174], [1.373, 7.819, 0.822], [0.665, 7.225, 3.335], [2.243, 3.045, 9.473], [5.636, 8.062, 6.496], [2.242, 1.733, 4.413], [7.735, 6.317, 4.359], [0.775, 0.732, 1.916], [7.523, 7.145, 1.647], [2.791, 8.634, 2.973], [3.973, 0.511, 6.413], [7.458, 8.203, 9.077], [9.911, 3.329, 1.444]], "Si": [[3.297, 5.033, 3.454], [9.246, 9.731, 5.495], [4.934, 1.808, 6.583], [3.724, 2.194, 3.881], [6.809, 8.179, 0.621], [4.419, 9.08, 9.487], [9.467, 1.673, 1.516], [1.268, 2.492, 8.162], [4.259, 7.324, 6.956], [8.448, 5.297, 5.536], [1.146, 6.905, 9.365], [6.102, 3.836, 0.823], [1.933, 7.367, 2.344]]}}, "run_times": ["a learned potential's quench at 7 K/ps in LAMMPS, 4 melts to a run, 4 runs (397 to 399 atoms): 4,860 to 4,903 s each on 4 vCPUs (AMD EPYC).", "a learned potential's quench of 6 small cells in LAMMPS (81 atoms): 296 s on 4 vCPUs (AMD EPYC).", "r²SCAN relaxation, 6 runs (81 to 83 atoms): 15 to 37 s each on 16 vCPUs (AMD EPYC, Intel Xeon).", "r²SCAN single point, 6 runs (81 to 83 atoms): 6 to 10 s each on 16 vCPUs (AMD EPYC, Intel Xeon).", "HSE06 single point, 6 runs (81 to 83 atoms): 14 to 26 s each on 16 vCPUs (AMD EPYC, Intel Xeon)."]}